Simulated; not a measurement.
{"property": "how strain changes a point defect's energies", "host": "zinc-blende GaP", "formula": "GaP", "defect": "Mg on a site of Ga paired with an interstitial H", "symbol": "Mg_Ga–H_i", "method": "Plane-wave PAW DFT, in a supercell of 256 sites with one k-point away from Γ, Gaussian smearing of 0.01 eV and no symmetry, at 0 K and without vibrations, dispersion or spin–orbit coupling. Each charge starts from its own lowest site, structure and spin, which a search of many sites, rebonded shapes and random moves had found in r²SCAN and HSE06, without strain and with an older build. HSE06 relaxed the atoms to 0.005 eV/Å without strain, and to 0.01 at each strain of the series. DD-r²SCAN and r²SCAN each moved the atoms again, without strain. Each method has its own lattice and elastic constants, and its cutoff's middle is 510 eV in HSE06, 570 eV in DD-r²SCAN and 570 eV in r²SCAN. DD-r²SCAN is a dielectric-dependent global hybrid on r²SCAN, whose 10.7% of exact exchange is the inverse of r²SCAN's optical permittivity. G₀W₀ gives only the slope of the host's gap, on r²SCAN's orbitals and lattice and among 6×6×6 k-points. Each relaxed cell was searched for lower electronic states. A strained one starts from the unstrained structure and magnetic order, so another form may come lower under strain. Dipoles come from the stress less the perfect supercell's, averaged over the defect's own symmetry. Charged formation energies have Kumagai and Oba's correction, with r²SCAN's static permittivity and its slope in the strain. Their dipoles take the band edge's own slope, in place of the program's estimated offset.", "known_error": "Against measurements, and as a share of their mean size, HSE06 missed the volumes of 12 dopants in Si, Ge, GaAs and diamond by 20% on average, the pressure shifts of 16 levels in Si, Ge, GaAs and InP by 19%, and the traceless dipoles of 6 defects in Si and diamond by 26%, with every clear sign right. Most of those levels' shifts are largely the band's own. No other host was checked, and so no oxide or nitride.", "definitions": "Strain and stress are positive in tension. The conventional cell's a lies along x and its b in the plane of x and y, and tensors are listed as xx, yy, zz, yz, xz and xy. The elastic dipole is minus the formation energy's slope in the strain, with the atoms' chemical potentials fixed. The relaxation volume is that energy's slope in the pressure, where 1 Å³ is 6.24 meV/GPa. It's the crystal's change of volume at a fixed number of sites. An atom's listed neighbours are only its nearest, and may leave out bonds that are over about a tenth longer. A charged defect's values depend on where its electrons go, and have the Fermi level tied to the valence band's top unless they name the conduction band. Where a strain splits either edge, dipoles and slopes take its mean, while the series takes the highest valence state and the lowest conduction one. Under biaxial strain the crystal is a film on the named plane with a free face, and under uniaxial stress a bar along the named direction with free sides, both by linear elasticity. Slopes are for the printed orientation under each equivalent plane or direction. The series takes at each sign the one that lowers the energy most, as if the defect could turn. Each charge is oriented and turned by itself, so the difference of two charges' printed slopes needn't be a level's.", "notes": ["At the charge -2: In the search this pair lay above its separated parts at every Fermi level, so it isn't bound, and would last only while they can't move.", "At a biaxial strain of -2% in HSE06, the charge 0 may have changed its form, as an atom moved 0.64 Å.", "At a biaxial strain of -1% in HSE06, the charge 0 may have changed its form, as an atom moved 0.51 Å.", "At a biaxial strain of +2% in HSE06, the charge 0 may have changed its form, as an atom moved 0.40 Å.", "At a uniaxial strain of -1% in HSE06, the charge 0 may have changed its form, as an atom moved 0.51 Å."], "host_crystal": {"space_group": "F-43m", "a_b_c_Å": {"HSE06": [5.465, 5.465, 5.465], "DD-r²SCAN": [5.444, 5.444, 5.444], "r²SCAN": [5.452, 5.452, 5.452]}, "volume_per_atom_Å3": {"HSE06": 20.4, "DD-r²SCAN": 20.17, "r²SCAN": 20.26}, "bulk_modulus_GPa": {"HSE06": 88, "DD-r²SCAN": 91, "r²SCAN": 88}, "elastic_constants_in_HSE06_GPa": {"C11": 142, "C12": 61, "C44": 72}, "band_gap_eV": {"HSE06": 2.27, "DD-r²SCAN": 2.35, "r²SCAN": 1.85}, "gap_under_pressure_meV_per_GPa": {"HSE06": -19.7, "DD-r²SCAN": -18.0, "r²SCAN": -19.1, "G₀W₀": -13.3}, "dipole_to_add_per_unit_charge_for_the_conduction_band_in_HSE06_eV": [-1.7, -1.7, -1.7, 0.0, 0.0, 0.0]}, "states": [{"charge": 0, "net_spin_μB": 0, "structure_in_HSE06": {"point_group_within_0.04_Å": "3m", "in_words": "One Mg has 1 H at 1.96 Å and 3 P at 2.41 Å, and lies 0.64 Å from a site of Ga, which in the perfect crystal has 4 neighbours at a mean 2.37 Å. One H lies between the sites, with 1 P at 1.40 Å and 1 Mg at 1.96 Å. The host's other largest moves are P by 0.35 Å.", "nearest_atoms_Å": ["H -0.56 -0.56 -0.57", "Mg 0.56 0.56 0.57", "P -1.37 -1.38 -1.37", "P 1.66 1.66 -1.28", "P 1.66 -1.28 1.66", "P -1.28 1.66 1.66"]}, "Bader_charges_and_volumes_in_HSE06": "Mg +1.58 e and 6.7 Å³; H -0.62 e and 8.9 Å³; the perfect host's Ga +0.97 e and 14.6 Å³; the perfect host's P -0.97 e and 26.2 Å³", "elastic_dipole_eV": {"HSE06": [8.4, 8.4, 8.4, -0.2, -0.2, -0.2], "DD-r²SCAN": [8.7, 8.7, 8.7, -0.3, -0.3, -0.3], "r²SCAN": [8.5, 8.5, 8.5, -0.3, -0.3, -0.3]}, "relaxation_volume_Å3": {"HSE06": 15.3, "DD-r²SCAN": 15.3, "r²SCAN": 15.5}, "slopes_of_the_formation_energy": {"meV_per_%_of_biaxial_strain": {"(0 0 1), (0 1 0), (1 0 0)": {"HSE06": -96, "DD-r²SCAN": -99, "r²SCAN": -97}}, "meV_per_%_of_strain_under_uniaxial_stress": {"[1 1 0], [0 1 1], [1 0 1]": {"HSE06": -45, "DD-r²SCAN": -46, "r²SCAN": -45}, "[1 -1 0], [1 0 -1], [0 1 -1]": {"HSE06": -49, "DD-r²SCAN": -51, "r²SCAN": -51}}}}, {"charge": -2, "net_spin_μB": 0, "structure_in_HSE06": {"point_group_within_0.04_Å": "m", "in_words": "One H lies between the sites, with 1 Ga at 1.72 Å and 1 Mg at 2.10 Å. One Mg has 1 H at 2.10 Å and 4 P at 2.46 to 2.55 Å, and lies 0.20 Å from a site of Ga, which in the perfect crystal has 4 neighbours at a mean 2.37 Å. The host's other largest moves are Ga by 0.56 Å.", "nearest_atoms_Å": ["Mg 0.62 0.57 -0.62", "H -0.62 -0.57 0.62", "Ga -1.63 0.39 1.63", "P -0.65 2.25 0.65", "P 2.22 -0.78 0.69", "P -0.69 -0.78 -2.22", "P 2.11 2.01 -2.11"]}, "Bader_charges_and_volumes_in_HSE06": "H -0.56 e and 7.2 Å³; Mg +1.61 e and 6.1 Å³", "elastic_dipole_eV": {"HSE06": [4.9, 5.7, 4.9, 0.6, 2.0, -0.6], "DD-r²SCAN": [5.3, 6.1, 5.3, 0.7, 2.1, -0.7], "r²SCAN": [4.9, 5.8, 4.9, 0.6, 2.1, -0.6]}, "relaxation_volume_Å3": {"HSE06": 9.5, "DD-r²SCAN": 9.8, "r²SCAN": 9.5}, "relaxation_volume_with_the_Fermi_level_at_the_conduction_band_Å3": {"HSE06": 15.8, "DD-r²SCAN": 15.6, "r²SCAN": 15.7}, "slopes_of_the_formation_energy": {"meV_per_%_of_biaxial_strain": {"(0 0 1), (1 0 0)": {"HSE06": -64, "DD-r²SCAN": -69, "r²SCAN": -65}, "(0 1 0)": {"HSE06": -50, "DD-r²SCAN": -53, "r²SCAN": -49}}, "meV_per_%_of_strain_under_uniaxial_stress": {"[1 1 0], [0 1 -1]": {"HSE06": -25, "DD-r²SCAN": -27, "r²SCAN": -26}, "[1 -1 0], [0 1 1]": {"HSE06": -38, "DD-r²SCAN": -41, "r²SCAN": -39}, "[1 0 -1]": {"HSE06": -4, "DD-r²SCAN": -4, "r²SCAN": -3}, "[1 0 1]": {"HSE06": -45, "DD-r²SCAN": -48, "r²SCAN": -46}}}}], "levels": [{"transition": "(0/-2)", "above_the_valence_band_eV": {"HSE06": 1.8, "DD-r²SCAN": 1.78, "r²SCAN": 1.48}, "growth_of_its_distance_from_the_valence_band_meV_per_GPa": {"HSE06": -18, "DD-r²SCAN": -17, "r²SCAN": -18}, "growth_of_its_distance_from_the_conduction_band_meV_per_GPa": {"HSE06": -1, "DD-r²SCAN": -1, "r²SCAN": -1}}], "agreement_of_the_methods": "Each of the defect's volumes and slopes has 3 methods. Of the 12 that aren't close to zero, they agree on every sign, and their range is a median 6% of the largest size. They agree on the order of the charges' volumes.", "series_in_HSE06": {"hydrostatic_pressure": {"volume_change_%": [-1.5, 0.0, 1.5], "pressure_GPa": [1.36, 0.0, -1.27], "band_gap_eV": [2.246, 2.271, 2.295], "charge_0": {"change_in_formation_energy_meV": [127, 0, -125], "mean_distance_from_Mg_to_its_1_nearest_H_Å": [1.949, 1.964, 1.979], "mean_distance_from_H_to_its_1_nearest_P_Å": [1.394, 1.397, 1.399]}, "charge_-2": {"change_in_formation_energy_meV": [77, 0, -82], "mean_distance_from_H_to_its_1_nearest_Ga_Å": [1.726, 1.719, 1.709], "mean_distance_from_Mg_to_its_1_nearest_H_Å": [2.095, 2.103, 2.117]}, "(0/-2)_above_the_valence_band_eV": [1.778, 1.802, 1.824]}, "biaxial_strain_on_(0 0 1)_unless_another_is_named": {"strain_%": [-2.0, -1.0, 0.0, 1.0, 2.0], "stress_GPa": [-3.21, -1.55, 0.0, 1.46, 2.82], "volume_change_per_unit_strain": 1.14, "band_gap_eV": [2.047, 2.16, 2.271, 2.114, 1.96], "rise_of_the_valence_top_beyond_its_mean_slope_meV": [82, 39, 0, 71, 138], "what_spin–orbit_coupling_would_add_to_that_rise_meV": [-1, -1, 0, -19, -24], "charge_0": {"change_in_formation_energy_meV": [126, 72, 0, -106, -221], "mean_distance_from_Mg_to_its_1_nearest_H_Å": [1.922, 1.936, 1.964, 1.971, 1.985], "mean_distance_from_H_to_its_1_nearest_P_Å": [1.416, 1.409, 1.397, 1.402, 1.407]}, "charge_-2": {"plane": ["(0 1 0)", "(0 1 0)", null, "(0 0 1)", "(0 0 1)"], "change_in_formation_energy_meV": [-70, -29, 0, -208, -413], "mean_distance_from_H_to_its_1_nearest_Ga_Å": [1.72, 1.719, 1.719, 1.71, 1.7], "mean_distance_from_Mg_to_its_1_nearest_H_Å": [2.053, 2.079, 2.103, 2.106, 2.11]}, "(0/-2)_above_the_valence_band_eV": [1.704, 1.752, 1.802, 1.751, 1.706]}, "uniaxial_stress_along_[1 1 0]_unless_another_is_named": {"strain_%": [-1.0, 0.0, 1.0], "stress_GPa": [-1.5, 0.0, 1.44], "volume_change_per_unit_strain": 0.56, "band_gap_eV": [2.176, 2.271, 2.184], "rise_of_the_valence_top_beyond_its_mean_slope_meV": [60, 0, 34], "what_spin–orbit_coupling_would_add_to_that_rise_meV": [-17, 0, -6], "charge_0": {"direction": ["[1 1 0]", null, "[1 -1 0]"], "change_in_formation_energy_meV": [21, 0, -50], "mean_distance_from_Mg_to_its_1_nearest_H_Å": [1.94, 1.964, 1.965], "mean_distance_from_H_to_its_1_nearest_P_Å": [1.41, 1.397, 1.397]}, "charge_-2": {"direction": ["[1 0 -1]", null, "[1 0 1]"], "change_in_formation_energy_meV": [-119, 0, -115], "mean_distance_from_H_to_its_1_nearest_Ga_Å": [1.721, 1.719, 1.72], "mean_distance_from_Mg_to_its_1_nearest_H_Å": [2.078, 2.103, 2.106]}, "(0/-2)_above_the_valence_band_eV": [1.732, 1.802, 1.77]}}, "run_times": ["HSE06 relaxation and search for lower states of the perfect supercell, in the DFT code (256 atoms): 81 s on one H100.", "HSE06 relaxation and search for lower states, in the DFT code, 2 runs (257 atoms): 105 to 106 s each on one H100.", "HSE06 relaxations and searches for lower states under strain of the perfect supercell, in the DFT code, 6 runs (256 atoms): 134 to 281 s each on one H200.", "HSE06 relaxations and searches for lower states under strain of the perfect supercell, in the DFT code (256 atoms): 145 s on one H100.", "HSE06 relaxations and searches for lower states under strain, in the DFT code, 2 runs (257 atoms): 690 to 725 s each on one H100.", "DD-r²SCAN relaxation and search for lower states of the perfect supercell, in the DFT code (256 atoms): 99 s on one H200.", "DD-r²SCAN relaxation and search for lower states, in the DFT code, 2 runs (257 atoms): 117 to 121 s each on one H100.", "r²SCAN relaxation and search for lower states of the perfect supercell, in the DFT code (256 atoms): 223 s on 32 vCPUs (AMD EPYC).", "r²SCAN relaxation and search for lower states, in the DFT code, 2 runs (257 atoms): 290 to 756 s each on 32 vCPUs (AMD EPYC, Intel Xeon)."]}